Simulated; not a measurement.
{"material": "Pnma ZrPtGe(100) on I4₁/a SrWO₄(001)", "family": "metals on semiconductors and insulators", "design": {"substrate": "SrWO4", "film": "ZrPtGe", "fit": 1}, "method": "One abrupt interface between two stoichiometric slabs in vacuum, at 0 K, with the film strained to the substrate. Indices are on the axes of each space group's standard setting. Each crystal was relaxed beforehand in r²SCAN+rVV10 in VASP. The learned potential PET-MAD ranked its faces and endings, and with D3 chose the arrangement, and but for magnetic metals and some other magnets set the film's thinning and inner displacements and each slab's far face, which DFT holds as they are. r²SCAN+rVV10 in our DFT code (PAW, 480 eV, dipole correction) relaxed up to 6 Å on each side of the interface, and the same atoms of each slab alone, for up to three pairs of endings. The values are those of the pair with the highest work of separation less the cost of its two cuts, which is the potential's less what the bare slabs gain in DFT. Band edges are those of the unstrained bulk crystals in HSE06, plus any spin–orbit shift from r²SCAN in VASP, lined up by the atoms' potentials in each slab's middle, and followed to the interface along any field there.", "check_against_measurements": {"summary": "The barriers were compared with published measurements on 249 pairs, whatever face was measured and with a pair's two barriers related by its measured gap, and were 0.45 eV off for electrons and 0.53 for holes (root mean square), with the largest misses on wide gaps. Their differences between two substrates under one metal beat predicting none, though for electrons only narrowly without the gaps of over 5 eV, but those between two metals on one substrate didn't: they were 0.44 eV off against 0.38, though 70% of those measured at 0.2 eV or more had the right sign. The works were compared with those of 62 pairs, mostly from liquid drops on ceramics or glass and then raised by 28% (the median by which the solid metals' calculated surface energies exceed their liquids' measured surface tensions), and were 0.76 J/m² too high on average, most of all on nitrides, SiC and diamond, and their differences were worse than predicting none (1.04 against 0.54 J/m²). The dipole is unchecked. Where two metals' barriers were calculated to differ by 0.65 eV or more, the measured difference was typically a third of that, so a ranking of metals is the calculation's, and may not hold in real contacts. The 25 electron barriers that were calculated at 0.6 eV or less, with 1.5 eV or more for holes, were 0.5 eV too low on average. About a fifth of the library was added after this comparison: most of its magnets, ordered alloys and semimetals, every crystal of over 24 atoms, and those with Pr, Nd or a noble gas. Eleven electron barriers with those metals, seven of them Cr's, were then 0.77 eV off, or 0.43 without Cr on BN, which was 2.2 eV too low. Three more were stopped unfinished.", "properties": {"electron barrier": {"bar": "missed, with an error in a change of substrate of 0.63 eV, against a bar of 0.40 and 1.31 for predicting no change", "least_change_taken_as_resolved": "0.65 eV"}, "hole barrier": {"bar": "missed, with an error in a change of substrate of 0.80 eV, against a bar of 0.40 and 1.71 for predicting no change", "least_change_taken_as_resolved": "0.8 eV"}}, "failed": {"a barrier's change between two metals on one substrate": "an error of 0.44 eV, against a bar of 0.40 and 0.38 for predicting no change", "work of separation": "an error in a change of 1.04 J/m², against a bar of 0.45 and 0.54 for predicting no change"}}, "known_limit": "Against measurements of liquid metals on crystals with a gap, this method's works of separation did worse than predicting no change. They are those of ideal, clean faces, and can be many times the measured ones, above all on diamond, SiC and nitrides. Our DFT code often warns that a k-mesh, which is shifted off Γ, lacks the crystal's symmetry. For 107 bulk crystals with that warning, the HSE06 gaps were within 0.1 eV of VASP's. Its effect on the slabs is untested.", "warnings": ["Nothing tests how far the two crystals would react in time, or whether this interface could be grown. Other faces, endings or oxygen contents can give very different values."], "caution": "Some of these results are doubtful; see the notes after them.", "substrate": {"formula": "SrWO4", "space_group": "I4_1/a", "lattice_lengths_A": [5.406, 5.406, 11.843], "face": "(001)", "cells_in_the_ending": 1, "outer_planes_before_relaxing": "O₂, SrW at 1.0 Å, O₂ at 2.0 Å, O₂ at 3.0 Å", "on_the_relaxed_bare_face": "each element's outermost atom lies at a depth of 0.0 Å for O, 0.9 Å for Sr and 1.0 Å for W", "hse06_gap_eV": 5.95, "r2scan_rvv10_gap_without_spin_orbit_coupling_eV": 4.91, "spin_orbit_coupling_included": true, "bare_ionisation_energy_eV": 8.27, "bare_electron_affinity_eV": 2.32}, "film": {"formula": "ZrPtGe", "space_group": "Pnma", "lattice_lengths_A": [6.677, 3.977, 7.685], "face": "(100)", "cells_in_the_ending": 1, "outer_planes_before_relaxing": "Zr, Zr at 0.4 Å, Pt at 1.1 Å, Ge₂ at 1.9 Å", "on_the_relaxed_bare_face": "each element's outermost atom lies at a depth of 0.0 Å for Zr, 1.0 Å for Pt and 1.6 Å for Ge", "note": "The lattice lengths are the unstrained crystal's, and the bare levels the strained film's.", "bare_work_function_eV": 3.64}, "fit": "2 cells of ZrPtGe(100) on 2 of SrWO₄(001), with [010] along [110], in 58.5 Å² and 132 atoms; the film is strained by −0.5% and −3.9% in the plane and +2.5% along its normal", "values": {"electron_barrier_eV": 0.77, "hole_barrier_eV": 5.18, "work_of_separation_J_per_m2": 2.21, "shortest_distance_across_A": 2.04, "interface_dipole_eV": 0.55}, "standard_errors": {}, "definitions": {"electron_barrier_eV": "The substrate's conduction edge less the Fermi level.", "hole_barrier_eV": "The Fermi level less the substrate's valence edge.", "work_of_separation_J_per_m2": "The energy to part the interface into two relaxed slabs, with the film still strained.", "shortest_distance_across_A": "The shortest distance between an atom of the substrate and one of the film.", "interface_dipole_eV": "How far joining raises the film's levels against the substrate's, from where a common vacuum level puts them."}, "search": ["the learned potential PET-MAD, with D3's dispersion, relaxed 48 placings of 3 pairs of endings, and has a work of separation of 2.32 J/m² for this one", "SrWO₄ ends, before relaxing and in one cell of its face, in O₂, SrW at 1.0 Å, O₂ at 2.0 Å, O₂ at 3.0 Å", "ZrPtGe ends, before relaxing and in one cell of its face, in Zr, Zr at 0.4 Å, Pt at 1.1 Å, Ge₂ at 1.9 Å"], "other_endings": ["in the same DFT with ZrPtGe ending in Zr, Pt at 0.8 Å, Ge₂ at 1.5 Å, Pt at 2.2 Å, which ranks 0.83 J/m² behind: electron barrier 1.04 eV, hole barrier 4.91 eV, dipole −0.20 eV and work of separation 1.52 J/m², with a bare work function of 3.15 eV for ZrPtGe and Zr–O nearest across (its joined cell's furthest atom, of O, moved 1.19 Å)"], "bonding": "shortest distance across 2.04 Å (Zr–O, the film's atom first); contacts within 1.17 times their covalent radii and 0.7 Å of both atoms' shortest: Zr–O 13.7 per nm² at 2.04–2.34 Å, Pt–W 1.7 per nm² at 3.31 Å, Pt–Sr 1.7 per nm² at 3.83 Å", "structure": {"cell_A": [[5.406, 5.406, 0.0], [-5.406, 5.406, 0.0], [0.0, 0.0, 48.0]], "symbols": "O O Sr W O O O O Sr W O O O O Sr W O O O O Sr W O O O O Sr W O O O O Sr W O O O O Sr W O O O O Sr W O O O O Sr W O O O O Sr W O O O O Sr W O O O O Sr W O O O O Sr W O O O O Sr W O O Pt Ge Ge Pt Zr Zr Pt Ge Ge Pt Zr Zr Pt Ge Ge Pt Zr Zr Pt Ge Ge Pt Zr Zr Pt Ge Ge Pt Zr Zr Pt Ge Ge Pt Zr Zr Pt Ge Ge Pt Zr Zr Pt Ge Ge Pt Zr Zr", "substrate_atoms": 84, "positions_from_the_learned_potential_A": [[0.85, 4.23, 7.04], [-0.86, 6.59, 7.04], [2.7, 2.7, 8.0], [5.4, 5.41, 8.04], [4.11, 4.53, 8.96], [-4.12, 6.28, 8.96], [1.27, 3.52, 9.95], [-1.27, 7.3, 9.95], [2.7, 5.41, 10.92], [-0.0, 8.11, 10.91], [-0.78, 9.36, 11.91], [0.78, 1.45, 11.91], [-1.93, 6.84, 12.91], [1.93, 3.98, 12.91], [0.0, 0.0, 13.9], [2.7, 2.7, 13.9], [1.43, 1.93, 14.89], [-1.43, 8.89, 14.89], [-1.43, 6.18, 15.87], [1.43, 4.63, 15.87], [-0.0, 2.7, 16.86], [-2.7, 5.41, 16.86], [-3.48, 6.68, 17.85], [3.48, 4.13, 17.85], [0.78, 4.13, 18.83], [-0.78, 6.68, 18.83], [2.7, 2.7, 19.82], [0.0, 0.0, 19.82], [4.13, 4.63, 20.81], [-4.13, 6.18, 20.81], [1.28, 3.54, 21.74], [-1.37, 7.41, 21.96], [2.66, 5.37, 22.76], [0.0, 8.15, 22.84], [-0.65, 9.51, 23.81], [0.83, 1.52, 23.69], [-2.15, 7.11, 25.68], [2.18, 4.44, 25.12], [-5.03, 5.63, 25.65], [3.02, 3.36, 26.28], [1.04, 1.06, 27.87], [-0.92, 9.56, 27.25], [0.85, 9.64, 7.04], [-0.86, 1.18, 7.04], [2.7, 8.11, 8.0], [-0.0, 5.41, 8.04], [-1.3, 4.53, 8.96], [1.29, 6.28, 8.96], [1.27, 8.92, 9.95], [-1.27, 1.89, 9.95], [-2.71, 5.41, 10.92], [-0.0, 2.7, 10.91], [-0.78, 3.96, 11.91], [0.78, 6.86, 11.91], [3.48, 6.84, 12.91], [-3.48, 3.98, 12.91], [0.0, 5.41, 13.9], [2.7, 8.11, 13.9], [1.43, 7.33, 14.89], [-1.43, 3.48, 14.89], [3.98, 6.18, 15.87], [-3.98, 4.63, 15.87], [-0.0, 8.11, 16.86], [2.7, 5.41, 16.86], [1.93, 6.68, 17.85], [-1.93, 4.13, 17.85], [0.78, 9.54, 18.83], [-0.78, 1.27, 18.83], [2.7, 8.11, 19.82], [0.0, 5.41, 19.82], [-1.27, 4.63, 20.81], [1.27, 6.18, 20.81], [1.32, 8.86, 21.86], [-1.35, 1.92, 21.88], [-2.7, 5.36, 22.76], [0.0, 2.75, 22.7], [-0.71, 4.0, 23.74], [0.69, 6.81, 23.79], [3.8, 6.91, 26.88], [-3.41, 3.79, 25.08], [-0.02, 5.35, 25.78], [2.51, 8.24, 26.54], [0.9, 7.3, 26.78], [-1.76, 4.29, 27.02], [1.7, 5.97, 40.88], [-0.78, 5.75, 40.96], [3.51, 4.16, 40.69], [-2.34, 7.31, 39.7], [1.05, 3.92, 39.13], [0.37, 7.3, 38.76], [3.72, 3.96, 37.88], [-2.01, 6.98, 37.19], [2.02, 5.65, 37.14], [-0.33, 5.3, 36.44], [1.75, 3.22, 35.68], [-0.35, 8.02, 35.27], [1.72, 5.95, 34.5], [-0.64, 5.6, 33.81], [3.4, 4.26, 33.72], [-2.33, 7.3, 33.04], [1.01, 3.99, 32.23], [0.41, 7.25, 31.89], [3.71, 3.95, 31.01], [-2.05, 7.02, 30.37], [2.04, 5.56, 30.07], [-0.34, 5.36, 29.76], [1.59, 2.95, 28.74], [-0.03, 7.93, 28.49], [-1.0, 3.26, 40.88], [1.92, 8.46, 40.96], [0.81, 1.46, 40.69], [0.37, 10.01, 39.7], [3.75, 6.62, 39.13], [-2.33, 4.59, 38.76], [1.01, 1.25, 37.88], [0.69, 9.68, 37.19], [-0.68, 2.94, 37.14], [2.37, 8.0, 36.44], [4.45, 5.92, 35.68], [-3.05, 5.31, 35.27], [-0.98, 3.24, 34.5], [2.07, 8.3, 33.8], [0.7, 1.56, 33.75], [0.36, 9.99, 33.08], [3.67, 6.65, 32.22], [-2.3, 4.58, 31.91], [1.0, 1.25, 31.18], [0.68, 9.72, 30.48], [-0.67, 2.95, 30.25], [2.38, 7.97, 29.76], [4.48, 5.97, 28.73], [-2.85, 5.09, 28.52]], "relaxed_positions_A": [[0.85, 4.23, 7.04], [-0.86, 6.59, 7.04], [2.7, 2.7, 8.0], [5.4, 5.41, 8.04], [4.11, 4.53, 8.96], [-4.12, 6.28, 8.96], [1.27, 3.52, 9.95], [-1.27, 7.3, 9.95], [2.7, 5.41, 10.92], [-0.0, 8.11, 10.91], [-0.78, 9.36, 11.91], [0.78, 1.45, 11.91], [-1.93, 6.84, 12.91], [1.93, 3.98, 12.91], [0.0, 0.0, 13.9], [2.7, 2.7, 13.9], [1.43, 1.93, 14.89], [-1.43, 8.89, 14.89], [-1.43, 6.18, 15.87], [1.43, 4.63, 15.87], [0.0, 2.7, 16.86], [-2.7, 5.41, 16.86], [-3.48, 6.68, 17.85], [3.48, 4.13, 17.85], [0.78, 4.13, 18.83], [-0.78, 6.68, 18.83], [2.7, 2.7, 19.82], [0.0, 0.0, 19.82], [4.13, 4.63, 20.81], [-4.13, 6.18, 20.81], [1.28, 3.56, 21.68], [-1.34, 7.39, 21.88], [2.66, 5.37, 22.83], [0.01, 8.13, 22.79], [-0.68, 9.47, 23.75], [0.82, 1.5, 23.61], [-2.22, 7.05, 25.45], [2.19, 4.52, 25.12], [-5.04, 5.62, 25.6], [3.02, 3.27, 26.16], [0.96, 1.06, 27.78], [-0.98, 9.63, 27.09], [0.85, 9.64, 7.04], [-0.86, 1.18, 7.04], [2.7, 8.11, 8.0], [-0.0, 5.41, 8.04], [-1.3, 4.53, 8.96], [1.29, 6.28, 8.96], [1.27, 8.92, 9.95], [-1.27, 1.89, 9.95], [-2.71, 5.41, 10.92], [-0.0, 2.7, 10.91], [-0.78, 3.96, 11.91], [0.78, 6.86, 11.91], [3.48, 6.84, 12.91], [-3.48, 3.98, 12.91], [0.0, 5.41, 13.9], [2.7, 8.11, 13.9], [1.43, 7.33, 14.89], [-1.43, 3.48, 14.89], [3.98, 6.18, 15.87], [-3.98, 4.63, 15.87], [0.0, 8.11, 16.86], [2.7, 5.41, 16.86], [1.93, 6.68, 17.85], [-1.93, 4.13, 17.85], [0.78, 9.54, 18.83], [-0.78, 1.27, 18.83], [2.7, 8.11, 19.82], [0.0, 5.41, 19.82], [-1.27, 4.63, 20.81], [1.27, 6.18, 20.81], [1.32, 8.86, 21.8], [-1.34, 1.92, 21.81], [-2.67, 5.34, 22.87], [0.01, 2.74, 22.64], [-0.67, 3.96, 23.72], [0.66, 6.78, 23.74], [3.76, 6.92, 26.69], [-3.41, 3.74, 24.9], [-0.01, 5.3, 25.82], [2.45, 8.27, 26.45], [0.82, 7.35, 26.65], [-1.86, 4.31, 26.94], [1.67, 5.93, 40.8], [-0.82, 5.72, 40.88], [3.48, 4.13, 40.61], [-2.37, 7.27, 39.62], [1.01, 3.89, 39.05], [0.34, 7.26, 38.68], [3.68, 3.93, 37.8], [-2.04, 6.94, 37.11], [1.99, 5.62, 37.06], [-0.37, 5.27, 36.36], [1.71, 3.19, 35.6], [-0.38, 7.98, 35.19], [1.68, 5.91, 34.42], [-0.68, 5.58, 33.73], [3.37, 4.22, 33.66], [-2.37, 7.29, 32.93], [0.97, 3.94, 32.18], [0.36, 7.23, 31.79], [3.66, 3.9, 30.92], [-2.05, 6.97, 30.21], [2.02, 5.53, 30.02], [-0.34, 5.3, 29.64], [1.6, 2.9, 28.63], [-0.09, 8.04, 28.35], [-1.03, 3.23, 40.8], [1.89, 8.42, 40.88], [0.77, 1.42, 40.61], [0.33, 9.98, 39.62], [3.71, 6.59, 39.05], [-2.37, 4.56, 38.68], [0.98, 1.22, 37.8], [0.66, 9.65, 37.11], [-0.72, 2.91, 37.06], [2.34, 7.97, 36.36], [4.42, 5.89, 35.6], [-3.09, 5.28, 35.19], [-1.02, 3.21, 34.42], [2.02, 8.28, 33.71], [0.67, 1.53, 33.67], [0.31, 9.98, 32.97], [3.66, 6.62, 32.15], [-2.34, 4.57, 31.82], [0.97, 1.22, 31.07], [0.61, 9.72, 30.36], [-0.69, 2.93, 30.16], [2.34, 7.94, 29.74], [4.41, 6.01, 28.6], [-2.99, 5.08, 28.46]], "largest_force_eV_per_A": 0.078}, "notes_on_the_results": {"warnings": ["The joined cell has rearranged, moving an atom of O in SrWO₄ by 2.0 Å, and another search could end elsewhere.", "The crystals have begun to react or mix, and the values include that. These atoms have lost at least half of their shortest bonds to their own crystal, and are bonded to the other: 1 O of SrWO₄ (from W to Zr)."]}, "run_times": ["structure search with the learned potential PET-MAD and D3 (132 atoms): 391 s on 16 vCPUs (AMD EPYC).", "r²SCAN+rVV10 potentials and edges of a bulk crystal in our DFT code (12 atoms): 6 s on 16 vCPUs (AMD EPYC).", "HSE06 band edges of a bulk crystal in our DFT code (12 atoms): 15 s on 16 vCPUs (Intel Xeon).", "r²SCAN+rVV10 relaxation of a slab in our DFT code, 5 runs (48 to 132 atoms): 68 to 355 s each on 16 vCPUs (AMD EPYC, Intel Xeon).", "r²SCAN+rVV10 single point of a slab in our DFT code, 5 runs (48 to 132 atoms): 82 to 431 s each on 16 vCPUs (Intel Xeon)."]}